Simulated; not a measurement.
{"material": "Ibam SiSe₂(010) on I4mm Pb₂ZrTiO₆(110) [perovskite (100)]", "family": "junctions of semiconductors and insulators", "design": {"substrate": "Pb2ZrTiO6", "film": "SiSe2", "fit": 1}, "method": "One abrupt interface between two stoichiometric slabs in vacuum, at 0 K, with the film strained to the substrate. Indices are on the axes of each space group's standard setting. Each crystal was relaxed beforehand in r²SCAN+rVV10 in VASP. The learned potential PET-MAD ranked its faces and endings, and with D3 chose the arrangement, and but for magnetic metals and some other magnets set the film's thinning and inner displacements and each slab's far face, which DFT holds as they are. r²SCAN+rVV10 in our DFT code (PAW, 480 eV, dipole correction) relaxed up to 6 Å on each side of the interface, and the same atoms of each slab alone, for up to three pairs of endings. The values are those of the pair with the highest work of separation less the cost of its two cuts, which is the potential's less what the bare slabs gain in DFT. Band edges are those of the unstrained bulk crystals in HSE06, plus any spin–orbit shift, lined up by the atoms' potentials in each slab's middle, and followed to the interface along any field there. The spin–orbit shifts of Pb₂ZrTiO₆ are HSE06's own, on that build. They're how far the whole zone's edges move, against the mean potential, when the coupling is turned on. The spin–orbit shifts of SiSe₂ are from r²SCAN in VASP.", "check_against_measurements": {"summary": "The valence offsets were compared with published measurements on 103 pairs, whatever face was measured, and the conduction offsets on 40, many of them derived from measured gaps. They were 0.91 and 0.93 eV off (root mean square). Half of the valence offsets were within 0.38 eV, but 19 missed by over 1 eV, and the worst by 3.9 eV. Sorted afterwards, those with a face that is said to be made neutral by a partly filled plane, or with a warning of a field, did no better than predicting no change, and those with a gap of over 6 eV were about 1.2 eV off. The work and the dipole are unchecked. About a fifth of the library was added after this comparison: most of its magnets, ordered alloys and semimetals, every crystal of over 24 atoms, and those with Pr, Nd or a noble gas.", "properties": {"valence offset": {"bar": "missed, with a mean error in a change of 0.92 eV, against a bar of 0.35 and 1.76 for predicting no change", "least_change_taken_as_resolved": "0.95 eV"}, "conduction offset": {"bar": "missed, with a mean error in a change of 0.70 eV, against a bar of 0.35 and 1.42 for predicting no change", "least_change_taken_as_resolved": "0.95 eV"}}}, "known_limit": "Our DFT code often warns that a k-mesh, which is shifted off Γ, lacks the crystal's symmetry. For 107 bulk crystals with that warning, the HSE06 gaps were within 0.1 eV of VASP's. Its effect on the slabs is untested.", "warnings": ["Pb₂ZrTiO₆ is a small ordered cell, which stands for a crystal whose mixed atoms are usually disordered. Its gap and band edges may differ from a random one's by a few tenths of an eV.", "Nothing tests how far the two crystals would react in time, or whether this interface could be grown. Other faces, endings or oxygen contents can give very different values."], "caution": "Some of these results are doubtful; see the notes after them.", "substrate": {"formula": "Pb2ZrTiO6", "space_group": "I4mm", "lattice_lengths_A": [5.683, 5.683, 8.287], "face": "(110)", "cells_in_the_ending": 1, "outer_planes_before_relaxing": "ZrTiO₄, Pb₂O₂ at 2.0 Å", "on_the_relaxed_bare_face": "each element's outermost atom lies at a depth of 0.0 Å for O, 0.1 Å for Zr, 0.2 Å for Ti and 1.7 Å for Pb", "hse06_gap_eV": 3.11, "r2scan_rvv10_gap_without_spin_orbit_coupling_eV": 2.58, "spin_orbit_coupling_included": true, "bare_ionisation_energy_eV": 5.81, "bare_electron_affinity_eV": 2.7}, "film": {"formula": "SiSe2", "space_group": "Ibam", "lattice_lengths_A": [6.008, 9.642, 5.851], "face": "(010)", "cells_in_the_ending": 1, "outer_planes_before_relaxing": "Se₂, Si₂ at 1.2 Å, Se₂ at 2.4 Å", "on_the_relaxed_bare_face": "each element's outermost atom lies at a depth of 0.0 Å for Se and 1.3 Å for Si", "note": "The lattice lengths are the unstrained crystal's, and the bare levels the strained film's.", "hse06_gap_eV": 2.65, "r2scan_rvv10_gap_without_spin_orbit_coupling_eV": 2.04, "spin_orbit_coupling_included": true, "bare_ionisation_energy_eV": 6.19, "bare_electron_affinity_eV": 3.54}, "fit": "1 cell of SiSe₂(010) on 1 of Pb₂ZrTiO₆(110), with [100] along [1-11], in 33.3 Å² and 74 atoms; the film is strained by −0.7% and −4.6% in the plane and +5.0% along its normal", "values": {"valence_offset_eV": -1.09, "conduction_offset_eV": -1.55, "work_of_separation_J_per_m2": 0.4, "shortest_distance_across_A": 3.0, "interface_dipole_eV": -0.71, "alignment": "staggered (type II), with the lower conduction edge in SiSe₂ and the higher valence edge in Pb₂ZrTiO₆"}, "standard_errors": {}, "definitions": {"valence_offset_eV": "The film's valence edge less the substrate's.", "conduction_offset_eV": "The film's conduction edge less the substrate's.", "work_of_separation_J_per_m2": "The energy to part the interface into two relaxed slabs, with the film still strained.", "shortest_distance_across_A": "The shortest distance between an atom of the substrate and one of the film.", "interface_dipole_eV": "How far joining raises the film's levels against the substrate's, from where a common vacuum level puts them."}, "search": ["the learned potential PET-MAD, with D3's dispersion, relaxed 32 placings of 2 pairs of endings, and has a work of separation of 0.52 J/m² for this one", "Pb₂ZrTiO₆ ends, before relaxing and in one cell of its face, in ZrTiO₄, Pb₂O₂ at 2.0 Å", "SiSe₂ ends, before relaxing and in one cell of its face, in Se₂, Si₂ at 1.2 Å, Se₂ at 2.4 Å", "Pb₂ZrTiO₆'s indices are on its ordered cell's axes, and its (110) is the (100) face of its parent perovskite"], "other_endings": ["in the same DFT with Pb₂ZrTiO₆ ending in Pb₂O₂, ZrTiO₄ at 2.1 Å, which ranks 0.15 J/m² behind: valence offset −0.72 eV, conduction offset −1.18 eV, dipole −0.13 eV and work of separation 0.25 J/m², with a bare ionisation energy of 5.60 eV for Pb₂ZrTiO₆ and Se–O nearest across (its joined cell's furthest atom, of O, moved 0.52 Å)"], "bonding": "shortest distance across 3.00 Å (Se–Ti, the film's atom first); contacts within 1.17 times their covalent radii and 0.7 Å of both atoms' shortest: Se–Ti 3.0 per nm² at 3.00 Å, Se–Zr 3.0 per nm² at 3.03 Å", "structure": {"cell_A": [[5.772, 0.0, 0.0], [-0.177, 5.769, 0.0], [0.0, 0.0, 51.84]], "symbols": "O Pb Pb O Zr Ti O O O O O Pb Pb O Zr Ti O O O O O Pb Pb O Zr Ti O O O O O Pb Pb O Zr Ti O O O O O Pb Pb O Zr Ti O O O O Se Se Si Si Se Se Se Se Si Si Se Se Se Se Si Si Se Se Se Se Si Si Se Se", "substrate_atoms": 50, "positions_from_the_learned_potential_A": [[4.8, 1.56, 6.63], [4.09, 3.87, 6.73], [1.29, 1.43, 6.65], [1.72, 3.7, 6.76], [4.5, 1.13, 8.62], [1.47, 4.09, 8.58], [3.43, 2.86, 8.68], [-0.03, 5.16, 8.52], [2.82, 5.53, 8.54], [0.63, 2.26, 8.72], [1.74, 3.92, 10.59], [1.43, 1.33, 10.74], [4.18, 4.1, 10.68], [4.72, 1.11, 10.71], [1.51, 4.14, 12.67], [4.49, 1.24, 12.67], [0.11, 5.5, 12.67], [3.18, 2.52, 12.67], [0.28, 2.45, 12.67], [3.16, 5.42, 12.67], [4.69, 1.05, 14.62], [4.25, 4.28, 14.68], [1.45, 1.39, 14.68], [1.72, 3.93, 14.74], [4.48, 1.25, 16.69], [1.52, 4.12, 16.69], [3.08, 2.61, 16.69], [0.2, 5.4, 16.69], [3.07, 5.33, 16.69], [0.36, 2.53, 16.69], [1.72, 3.93, 18.64], [1.45, 1.39, 18.69], [4.25, 4.28, 18.69], [4.69, 1.05, 18.75], [1.51, 4.12, 20.68], [4.47, 1.25, 20.7], [0.05, 5.42, 20.75], [3.22, 2.55, 20.65], [0.31, 2.4, 20.69], [3.11, 5.47, 20.63], [4.58, 1.08, 22.68], [4.35, 4.29, 22.84], [1.48, 1.33, 22.9], [1.74, 3.97, 22.75], [4.45, 1.27, 24.68], [1.53, 4.14, 24.55], [3.03, 2.61, 24.74], [0.2, 5.42, 24.55], [3.01, 5.38, 24.74], [0.28, 2.62, 24.61], [4.44, 4.05, 45.21], [2.06, 1.09, 45.21], [3.16, 5.45, 43.97], [3.26, 2.57, 43.96], [1.96, 3.97, 42.73], [4.55, 1.16, 42.73], [1.66, 1.18, 40.11], [4.85, 3.98, 40.11], [0.37, 2.58, 38.86], [0.28, 5.46, 38.87], [4.93, 1.09, 37.62], [1.57, 4.06, 37.62], [4.46, 4.06, 35.05], [2.05, 1.09, 35.05], [3.17, 5.46, 33.8], [3.26, 2.58, 33.81], [1.96, 3.98, 32.56], [4.55, 1.18, 32.56], [1.66, 1.17, 29.98], [4.83, 3.99, 30.02], [0.35, 2.59, 28.78], [0.27, 5.45, 28.78], [4.78, 1.1, 27.67], [1.61, 4.06, 27.55]], "relaxed_positions_A": [[4.8, 1.56, 6.63], [4.09, 3.87, 6.73], [1.29, 1.43, 6.65], [1.72, 3.7, 6.76], [4.5, 1.13, 8.62], [1.47, 4.09, 8.58], [3.43, 2.86, 8.68], [-0.03, 5.16, 8.52], [2.82, 5.53, 8.54], [0.63, 2.26, 8.72], [1.74, 3.92, 10.59], [1.43, 1.33, 10.74], [4.18, 4.1, 10.68], [4.72, 1.11, 10.71], [1.51, 4.14, 12.67], [4.49, 1.24, 12.67], [0.11, 5.5, 12.67], [3.18, 2.52, 12.67], [0.28, 2.45, 12.67], [3.16, 5.42, 12.67], [4.69, 1.05, 14.62], [4.25, 4.28, 14.68], [1.45, 1.39, 14.68], [1.72, 3.93, 14.74], [4.48, 1.25, 16.69], [1.52, 4.12, 16.69], [3.08, 2.61, 16.69], [0.2, 5.4, 16.69], [3.07, 5.33, 16.69], [0.36, 2.53, 16.69], [1.72, 3.93, 18.64], [1.45, 1.39, 18.69], [4.25, 4.28, 18.69], [4.69, 1.05, 18.75], [1.52, 4.12, 20.68], [4.47, 1.26, 20.68], [0.08, 5.45, 20.81], [3.19, 2.53, 20.64], [0.27, 2.44, 20.71], [3.13, 5.44, 20.64], [4.53, 1.08, 22.69], [4.4, 4.32, 22.78], [1.47, 1.32, 22.91], [1.77, 3.97, 22.75], [4.45, 1.28, 24.66], [1.56, 4.13, 24.54], [3.01, 2.6, 24.81], [0.2, 5.42, 24.54], [3.0, 5.38, 24.8], [0.27, 2.62, 24.63], [4.44, 4.04, 45.18], [2.05, 1.08, 45.18], [3.15, 5.45, 43.93], [3.25, 2.56, 43.93], [1.95, 3.96, 42.69], [4.54, 1.16, 42.69], [1.65, 1.17, 40.07], [4.84, 3.97, 40.07], [0.36, 2.57, 38.82], [0.27, 5.45, 38.83], [4.92, 1.08, 37.59], [1.56, 4.05, 37.58], [4.45, 4.06, 35.01], [2.04, 1.08, 35.01], [3.16, 5.45, 33.76], [3.25, 2.57, 33.77], [1.95, 3.97, 32.53], [4.54, 1.17, 32.52], [1.66, 1.17, 29.97], [4.83, 3.98, 30.01], [0.34, 2.58, 28.76], [0.27, 5.44, 28.76], [4.78, 1.08, 27.67], [1.6, 4.05, 27.55]], "largest_force_eV_per_A": 0.032}, "notes_on_the_results": {"warnings": ["The comparison with measurements had no search of the whole zone, and took every spin–orbit shift from r²SCAN, so it doesn't test how the edges of Pb₂ZrTiO₆ are found here."]}, "run_times": ["structure search with the learned potential PET-MAD and D3 (74 atoms): 214 s on 16 vCPUs (Intel Xeon).", "r²SCAN+rVV10 potentials and edges of a bulk crystal in our DFT code, 2 runs (6 to 10 atoms): 6 to 7 s each on 16 vCPUs (AMD EPYC).", "HSE06 band edges of a bulk crystal in our DFT code, 2 runs (6 to 10 atoms): 11 to 39 s each on 16 vCPUs (AMD EPYC, Intel Xeon).", "r²SCAN+rVV10 relaxation of a slab in our DFT code, 5 runs (24 to 74 atoms): 39 to 571 s each on 16 vCPUs (AMD EPYC, Intel Xeon).", "r²SCAN+rVV10 single point of a slab in our DFT code, 5 runs (24 to 74 atoms): 16 to 74 s each on 16 vCPUs (AMD EPYC, Intel Xeon).", "HSE06 band edges of Pb₂ZrTiO₆, at listed points and over the zone, in our DFT code (10 atoms): 21 s on 16 vCPUs (AMD EPYC).", "HSE06 band edges of Pb₂ZrTiO₆ over the zone, without and with spin–orbit coupling, each started from r²SCAN, in our DFT code (10 atoms): 351 s on 16 vCPUs (Intel Xeon).", "HSE06 band edges of SiSe₂, at listed points and over the zone, in our DFT code (6 atoms): 18 s on 16 vCPUs (Intel Xeon)."]}